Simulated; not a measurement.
{"subject": "Segregation of Ti to the (10-13)[1-210] symmetric tilt boundary of Ru (hcp)", "series": ["Guests at the (10-13)[1-210] symmetric tilt boundary of Ru (hcp), in which the guest changes", "Ti at the grain boundaries of Ru (hcp), in which the boundary changes", "Ti at the (10-13)[1-210] symmetric tilt boundary of hcp metals, in which the host changes"], "method": "Plane-wave PAW r²SCAN, at a cutoff of 450 eV, with no spin–orbit coupling, zero-point energy or entropy. The periodic cell has 132 sites and one guest for every 0.67 nm² of the boundary, 8.1 Å from its images. Its size is fixed, and its second boundary, whose atoms are held, is 13.5 Å away. The learned potential PET-MAD proposed forms at the boundary from 22 starts. r²SCAN relaxed 6 of those forms, mostly the likeliest to be lowest. The perfect crystal, in a cell of 96 sites, was searched likewise. The starts had the guest both on sites and in holes, and an atom that it replaces goes to the perfect crystal. A guest beside a vacancy wasn't tried, and a large one may lie lower there. Relaxations ran to 0.015 eV/Å, looser than the program's default, on 6 k-points with a Gaussian smearing of 0.25 eV. Each energy is a single point on 30 k-points, at a smearing of 0.15 eV, with a search for lower electronic states, extrapolated to no smearing. In those the program solves a few k-points and interpolates to the rest, which isn't its default, and the search's trials take a coarser mesh. The other cells' meshes are about as dense. The other methods are such single points on r²SCAN's lowest structures, scaled to their own volume of Ru: PBEsol (360 eV, lengths × 0.9954) and RPBE (360 eV, lengths × 1.0116). Neighbours are an element's atoms up to 1.25 times as far as its nearest. A segregation energy is a form's energy less that of the guest's lowest form in the perfect crystal, so a negative one means that the boundary binds it. Whether the guest would dissolve or precipitate isn't tested.", "known_errors": "In our tests on 14 cases in metals, twice the area moved the lowest segregation energy by 0.04 eV on average (6% of the mean size, and at most 0.20 eV), and the change in the work of separation by 0.05 eV on average (5% of the mean size, and at most 0.39 eV). Harder searches on other potentials found a form over 0.05 eV lower, in the bulk or at the boundary, in none of 40 random cases, and on the faces in 1 of 40.", "lab_check": "This sort missed its lab check, of segregation energies in metals. Differences between guests' enthalpies in one metal were off by 0.43 eV, or 139% of their measured size. The median of three of our higher-energy boundaries stood for a polycrystal. Ours is the lowest site's energy at 0 K, while a measurement is made hot, and averages over many sites.", "clean_boundary": {"method": "r²SCAN", "crystal": "hcp", "disorientation_deg": 62.47, "energy_J_m2": 0.772, "excess_volume_A": 0.11, "work_of_separation_J_m2": 5.85, "roomiest_hole_radius_A": 2.06, "roomiest_hole_radius_in_the_bulk_A": 1.89, "repeat_in_coincidence_cells": 1, "found_by": "A search of 1,768 trials on interatomic potentials, ranked by the learned PET-MAD, varied the grains' slide, the boundary's number of atoms and its repeat, at the crystal's composition. r²SCAN relaxed the lowest candidates, and this is the lowest of those that ended soundly, or the simplest that ties with it."}, "in_the_perfect_crystal": [{"form": "in place of Ru", "r²SCAN": {"site_without_the_guest": {"neighbours": "12 Ru at a mean 2.67 Å", "Voronoi_volume_A3": 13.5}, "guest_to_neighbours_A": {"Ru": [2.66, 2.66, 2.66, 2.66, 2.66, 2.66, 2.72, 2.73, 2.73, 2.73, 2.73, 2.73]}, "guest_Voronoi_volume_A3": 13.8, "largest_move_of_the_host_A": 0.02, "guest_Bader_charge_e": 1.45}}], "at_the_boundary": [{"form": "in place of Ru, on the plane (the roomiest site)", "such_places_per_nm2": 4.5, "r²SCAN": {"site_without_the_guest": {"neighbours": "12 Ru at a mean 2.73 Å", "Voronoi_volume_A3": 14.6}, "guest_to_neighbours_A": {"Ru": [2.71, 2.71, 2.73, 2.73, 2.73, 2.74, 2.74, 2.74, 2.8, 2.8, 2.8, 2.8]}, "guest_Voronoi_volume_A3": 15.0, "largest_move_of_the_host_A": 0.04, "guest_Bader_charge_e": 1.47, "segregation_energy_eV": -0.43}}, {"form": "in place of Ru, 1.3 Å from the plane", "such_places_per_nm2": 9.0, "r²SCAN": {"site_without_the_guest": {"neighbours": "11 Ru at a mean 2.65 Å", "Voronoi_volume_A3": 13.8}, "guest_to_neighbours_A": {"Ru": [2.47, 2.63, 2.64, 2.65, 2.7, 2.71, 2.71, 2.73, 2.74, 2.76, 2.76]}, "guest_Voronoi_volume_A3": 14.2, "largest_move_of_the_host_A": 0.04, "guest_Bader_charge_e": 1.43, "segregation_energy_eV": -0.24}}, {"form": "in place of Ru, 1.3 Å from the plane", "such_places_per_nm2": 9.0, "r²SCAN": {"site_without_the_guest": {"neighbours": "12 Ru at a mean 2.69 Å", "Voronoi_volume_A3": 13.7}, "guest_to_neighbours_A": {"Ru": [2.62, 2.66, 2.67, 2.68, 2.68, 2.68, 2.72, 2.72, 2.72, 2.72, 2.8, 2.81]}, "guest_Voronoi_volume_A3": 14.0, "largest_move_of_the_host_A": 0.04, "guest_Bader_charge_e": 1.46, "segregation_energy_eV": -0.15}}, {"form": "in place of Ru, 2.3 Å from the plane", "such_places_per_nm2": 9.0, "r²SCAN": {"site_without_the_guest": {"neighbours": "12 Ru at a mean 2.69 Å", "Voronoi_volume_A3": 13.7}, "guest_to_neighbours_A": {"Ru": [2.59, 2.68, 2.68, 2.72, 2.72, 2.72, 2.72, 2.73, 2.73, 2.73, 2.74, 2.75]}, "guest_Voronoi_volume_A3": 14.0, "largest_move_of_the_host_A": 0.05, "guest_Bader_charge_e": 1.45, "segregation_energy_eV": -0.1}}, {"form": "in place of Ru, on the plane (the tightest site)", "such_places_per_nm2": 4.5, "r²SCAN": {"site_without_the_guest": {"neighbours": "12 Ru at a mean 2.67 Å", "Voronoi_volume_A3": 13.4}, "guest_to_neighbours_A": {"Ru": [2.62, 2.62, 2.63, 2.63, 2.63, 2.63, 2.73, 2.73, 2.73, 2.73, 2.75, 2.76]}, "guest_Voronoi_volume_A3": 13.7, "largest_move_of_the_host_A": 0.05, "guest_Bader_charge_e": 1.43, "segregation_energy_eV": -0.03}}, {"form": "in place of Ru, 3.6 Å from the plane", "such_places_per_nm2": 9.0, "r²SCAN": {"site_without_the_guest": {"neighbours": "12 Ru at a mean 2.68 Å", "Voronoi_volume_A3": 13.6}, "guest_to_neighbours_A": {"Ru": [2.64, 2.65, 2.65, 2.67, 2.67, 2.68, 2.72, 2.72, 2.74, 2.74, 2.75, 2.75]}, "guest_Voronoi_volume_A3": 13.9, "largest_move_of_the_host_A": 0.03, "guest_Bader_charge_e": 1.45, "segregation_energy_eV": 0.02}}], "lowest_form": {"segregation_energy_eV": {"r²SCAN": -0.43, "PBEsol": -0.44, "RPBE": -0.41}, "agreement": "The methods agree on the sign. In r²SCAN, PBEsol and RPBE the boundary binds the guest. They span 0.03 eV, or 7% of the largest."}, "cohesion": {"method": "The cell is parted at the weakest cut that was found for the clean boundary (others may be as weak) by 13 Å of vacuum, with a dipole correction, and relaxed. The change in the work of separation is the guest's energy on the faces less that in its lowest form at the boundary (Rice and Wang's measure), so a positive one strengthens it and a negative one embrittles it. This is ideal brittle parting, with no plasticity, and it matters only as far as the guest gathers there. r²SCAN relaxed 3 of the potential's forms on the faces.", "lab_check": "This sort passed its lab check, of the sign of a guest's effect on cohesion in metals. Most of those measurements are loose, and the size of the change is unchecked.", "doubts": ["Some of these results are doubtful; see the notes after them."], "with_the_guest_in_its_lowest_form_on_or_just_under_either_face": {"form": "in place of Ru, in the outermost plane of a face", "r²SCAN": {"site_without_the_guest": {"neighbours": "7 Ru at a mean 2.61 Å"}, "guest_to_neighbours_A": {"Ru": [2.54, 2.54, 2.55, 2.73, 2.73, 2.74, 2.74]}, "largest_move_of_the_host_A": 0.04, "guest_Bader_charge_e": 1.31, "change_in_work_function_eV": -0.2, "segregation_energy_eV": -0.58}, "change_in_work_of_separation_eV_per_guest": {"r²SCAN": -0.14, "PBEsol": -0.26, "RPBE": -0.09}, "at_this_coverage": {"r²SCAN": {"J_m2": -0.03, "percent_of_the_clean_work": -0.6}}, "agreement": "The methods agree on the sign. In r²SCAN, PBEsol and RPBE it lowers the work of separation of the boundary. They span 0.17 eV, or 65% of the largest."}, "with_the_guest_left_where_that_cut_finds_it": "the same form", "notes_on_the_results": {"doubts": ["In r²SCAN, on the faces, the cell without the guest is magnetic, which may be an artefact."]}}, "structure": {"about": "The lowest form at the boundary, relaxed in r²SCAN, in Å, from the guest outwards. The boundary is normal to z.", "cell": [[8.112, 0.0, 0.0], [4.056, 8.217, 0.0], [0.0, 0.0, 26.949]], "atoms": "Ti 0.00 0.00 0.00; Ru 0.00 2.40 -1.27; Ru 0.00 2.40 1.26; Ru -1.36 0.37 2.35; Ru -1.35 0.37 -2.35; Ru 1.36 0.36 2.34; Ru 1.36 0.36 -2.35; Ru 2.74 -0.12 0.00; Ru -2.74 -0.12 0.00; Ru -1.34 -2.06 -1.35; Ru -1.34 -2.06 1.34; Ru 1.35 -2.06 -1.35; Ru 1.35 -2.06 1.35; Ru -2.68 2.36 -1.25; Ru -2.69 2.36 1.25; Ru 2.69 2.36 1.25; Ru 2.69 2.36 -1.25; Ru 0.00 -3.86 0.00; Ru 0.00 -1.66 3.56; Ru 0.00 -1.66 -3.57; Ru 0.00 2.10 3.83; Ru 0.00 2.10 -3.83; Ru 4.06 0.35 2.32; Ru 4.06 0.35 -2.32; Ru -2.70 -3.88 0.00; Ru -4.06 -2.04 -1.34; Ru -4.05 -2.05 1.34; Ru -2.70 -1.65 3.58; Ru -2.70 -1.65 -3.58; Ru 2.71 -1.65 3.58; Ru 2.71 -1.65 -3.58; Ru 0.00 -4.10 2.61; Ru 0.00 -4.10 -2.61; Ru -2.70 2.11 3.85; Ru -2.70 2.11 -3.85; Ru 2.71 2.11 3.85; Ru 2.71 2.11 -3.85; Ru -1.35 0.11 5.01; Ru -1.35 0.11 -5.01; Ru 1.35 0.11 -5.01; Ru 1.35 0.11 5.01; Ru -2.69 -4.08 -2.63; Ru -2.69 -4.09 2.63; Ru -1.35 -3.66 4.82; Ru -1.35 -3.66 -4.82; Ru 1.35 -3.66 4.82; Ru 1.35 -3.66 -4.82; Ru 4.06 0.11 5.01; Ru 4.06 0.11 -5.01; Ru 0.00 -1.89 6.23; Ru 0.00 -1.88 -6.23; Ru -5.40 -3.88 0.00; Ru -1.35 2.55 6.03; Ru 1.35 2.55 6.03; Ru -1.35 2.55 -6.03; Ru 1.36 2.55 -6.03; Ru -2.70 -1.89 6.23; Ru -2.70 -1.88 -6.23; Ru 2.71 -1.89 6.23; Ru 2.71 -1.88 -6.23; Ru 0.00 0.55 7.25; Ru 0.00 0.55 -7.25; Ru -5.41 -4.08 -2.63; Ru -5.41 -4.08 2.63; Ru -4.05 -3.66 -4.82; Ru -4.05 -3.66 4.82; Ru 4.06 2.55 6.04; Ru 4.06 2.55 -6.04; Ru -2.70 0.55 7.25; Ru -2.70 0.55 -7.26; Ru 2.71 0.55 7.25; Ru 2.71 0.55 -7.25; Ru -1.35 -3.88 -7.45; Ru 1.35 -3.88 -7.45; Ru 1.35 -3.88 7.45; Ru -1.35 -3.88 7.45; Ru -1.35 -1.44 8.48; Ru 1.35 -1.44 8.48; Ru -1.35 -1.44 -8.48; Ru 1.35 -1.44 -8.48; Ru -1.35 2.33 8.66; Ru 1.35 2.33 8.66; Ru -1.35 2.33 -8.66; Ru 1.35 2.33 -8.66; Ru -4.05 -3.89 -7.44; Ru -4.05 -3.89 7.44; Ru -4.05 -1.44 8.48; Ru -4.05 -1.44 -8.48; Ru 4.06 2.33 8.66; Ru 4.06 2.33 -8.66; Ru 0.00 0.32 9.90; Ru 0.00 0.32 -9.90; Ru 0.00 -3.43 9.64; Ru 0.00 -3.43 -9.64; Ru -2.70 0.32 9.90; Ru -2.70 0.32 -9.90; Ru 2.70 0.32 9.90; Ru 2.70 0.32 -9.90; Ru -2.70 -3.43 9.64; Ru -2.70 -3.43 -9.64; Ru 0.00 2.76 10.86; Ru 0.00 2.76 -10.86; Ru 1.35 -1.69 11.15; Ru -1.35 -1.69 11.15; Ru 1.35 -1.69 -11.15; Ru -1.35 -1.69 -11.15; Ru 2.71 2.76 10.86; Ru 2.71 2.76 -10.86; Ru -5.41 -3.43 9.64; Ru -5.41 -3.43 -9.64; Ru -4.06 -1.70 11.15; Ru -4.06 -1.70 -11.15; Ru -1.35 0.71 12.14; Ru 1.35 0.71 12.14; Ru -1.35 0.71 -12.14; Ru 1.35 0.71 -12.14; Ru 5.41 2.76 10.86; Ru 5.41 2.76 -10.86; Ru 0.00 -3.71 12.22; Ru 0.00 -3.71 -12.22; Ru 4.06 0.71 12.14; Ru 4.06 0.71 -12.14; Ru -2.70 -3.71 12.22; Ru -2.70 -3.71 -12.22; Ru 0.00 -1.23 13.47; Ru 0.00 2.54 13.47; Ru -2.70 -1.23 13.47; Ru 2.71 -1.23 13.47; Ru -5.41 -3.71 12.22; Ru -5.41 -3.71 -12.22; Ru -2.70 2.54 13.47; Ru 2.71 2.54 13.47"}, "run_times": ["relaxations with the learned potential PET-MAD, which propose the guest's sites, 3 runs (96 to 132 atoms): 66 to 226 s each on 16 vCPUs (AMD EPYC, Intel Xeon).", "r²SCAN relaxation, 13 runs (96 to 132 atoms): 79 to 853 s each on 8 vCPUs (AMD EPYC, Intel Xeon).", "r²SCAN single point, with a search for lower electronic states, in the DFT code, 2 runs (96 atoms): 659 to 1,084 s each on 8 vCPUs (AMD EPYC).", "PBEsol stresses of the perfect crystal, for its lattice, in the DFT code (2 atoms): 13 s on 16 vCPUs (AMD EPYC).", "PBEsol single point, with a search for lower electronic states, in the DFT code, 2 runs (96 atoms): 295 to 542 s each on 8 vCPUs (AMD EPYC).", "RPBE stresses of the perfect crystal, for its lattice, in the DFT code (2 atoms): 13 s on 16 vCPUs (AMD EPYC).", "RPBE single point, with a search for lower electronic states, in the DFT code, 2 runs (96 atoms): 255 to 546 s each on 8 vCPUs (AMD EPYC).", "r²SCAN single point, with a search for lower electronic states, in the DFT code, 7 runs (132 atoms): 729 to 1,168 s each on 16 vCPUs (AMD EPYC).", "PBEsol single point, with a search for lower electronic states, in the DFT code, 3 runs (132 atoms): 22 to 39 s each on one H200.", "RPBE single point, with a search for lower electronic states, in the DFT code, 4 runs (132 atoms): 22 to 37 s each on one H200.", "r²SCAN relaxation, 4 runs (132 atoms): 13 to 14 s each on one H200.", "r²SCAN single point, with a search for lower electronic states, in the DFT code, 2 runs (132 atoms): 282 to 292 s each on one H200.", "PBEsol single point, with a search for lower electronic states, in the DFT code (132 atoms): 1,102 s on 16 vCPUs (AMD EPYC).", "RPBE single point, with a search for lower electronic states, in the DFT code, in which at least one calculation stopped for want of memory (132 atoms): 908 s on 16 vCPUs (Intel Xeon)."]}